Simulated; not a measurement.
{"material": "R-3m RbYS₂(10-11) on P-3m1 Sm₂O₂S(01-11)", "family": "junctions of semiconductors and insulators", "design": {"substrate": "Sm2O2S", "film": "RbYS2", "fit": 1}, "method": "One abrupt interface between two stoichiometric slabs in vacuum, at 0 K, with the film strained to the substrate. Indices are on the axes of each space group's standard setting. Each crystal was relaxed beforehand in r²SCAN+rVV10 in VASP. The learned potential PET-MAD ranked its faces and endings, and with D3 chose the arrangement, and but for magnetic metals and some other magnets set the film's thinning and inner displacements and each slab's far face, which DFT holds as they are. r²SCAN+rVV10 in our DFT code (PAW, 480 eV, dipole correction) relaxed up to 6 Å on each side of the interface, and the same atoms of each slab alone, for up to three pairs of endings. The values are those of the pair with the highest work of separation less the cost of its two cuts, which is the potential's less what the bare slabs gain in DFT. Band edges are those of the unstrained bulk crystals in HSE06, plus any spin–orbit shift from r²SCAN in VASP, lined up by the atoms' potentials in each slab's middle, and followed to the interface along any field there.", "check_against_measurements": {"summary": "The valence offsets were compared with published measurements on 103 pairs, whatever face was measured, and the conduction offsets on 40, many of them derived from measured gaps. They were 0.91 and 0.93 eV off (root mean square). Half of the valence offsets were within 0.38 eV, but 19 missed by over 1 eV, and the worst by 3.9 eV. Sorted afterwards, those with a face that is said to be made neutral by a partly filled plane, or with a warning of a field, did no better than predicting no change, and those with a gap of over 6 eV were about 1.2 eV off. The work and the dipole are unchecked. About a fifth of the library was added after this comparison: most of its magnets, ordered alloys and semimetals, every crystal of over 24 atoms, and those with Pr, Nd or a noble gas.", "properties": {"valence offset": {"bar": "missed, with a mean error in a change of 0.92 eV, against a bar of 0.35 and 1.76 for predicting no change", "least_change_taken_as_resolved": "0.95 eV"}, "conduction offset": {"bar": "missed, with a mean error in a change of 0.70 eV, against a bar of 0.35 and 1.42 for predicting no change", "least_change_taken_as_resolved": "0.95 eV"}}}, "known_limit": "Where our DFT code holds a lanthanide's 4f shell in the core, it uses pslibrary's PAW files with an added f projector. That projector was set by agreement with VASP, so a repeat in VASP isn't wholly independent. Our DFT code often warns that a k-mesh, which is shifted off Γ, lacks the crystal's symmetry. For 107 bulk crystals with that warning, the HSE06 gaps were within 0.1 eV of VASP's. Its effect on the slabs is untested.", "warnings": ["The 4f electrons of Sm are held in the core, as for a trivalent atom, by pslibrary's PAW files with an added f projector that was set by agreement with VASP.", "Nothing tests how far the two crystals would react in time, or whether this interface could be grown. Other faces, endings or oxygen contents can give very different values."], "caution": "Some of these results are doubtful; see the notes after them.", "substrate": {"formula": "Sm2O2S", "space_group": "P-3m1", "lattice_lengths_A": [3.892, 3.892, 6.72], "face": "(01-11)", "cells_in_the_ending": 1, "outer_planes_before_relaxing": "O, SmS at 0.8 Å, Sm at 1.0 Å, O at 1.8 Å", "on_the_relaxed_bare_face": "each element's outermost atom lies at a depth of 0.0 Å for O, 0.6 Å for Sm and 0.6 Å for S", "hse06_gap_eV": 3.93, "r2scan_rvv10_gap_without_spin_orbit_coupling_eV": 3.23, "spin_orbit_coupling_included": true, "bare_ionisation_energy_eV": 5.82, "bare_electron_affinity_eV": 1.89}, "film": {"formula": "RbYS2", "space_group": "R-3m", "lattice_lengths_A": [4.047, 4.047, 22.85], "face": "(10-11)", "cells_in_the_ending": 2, "outer_planes_before_relaxing": "Rb, S₂ at 0.8 Å, Y₂ at 1.7 Å, S₂ at 2.7 Å", "on_the_relaxed_bare_face": "each element's outermost atom lies at a depth of 0.0 Å for Rb, 1.0 Å for S and 2.2 Å for Y", "note": "The lattice lengths are the unstrained crystal's, and the bare levels the strained film's.", "hse06_gap_eV": 3.22, "r2scan_rvv10_gap_without_spin_orbit_coupling_eV": 2.65, "spin_orbit_coupling_included": true, "bare_ionisation_energy_eV": 4.7, "bare_electron_affinity_eV": 1.48}, "fit": "2 cells of RbYS₂(10-11) on 2 of Sm₂O₂S(01-11), with [01-1-1] along [1-213], in 58.5 Å² and 108 atoms; the film is strained by −2.4% and −3.8% in the plane and +1.6% along its normal", "values": {"valence_offset_eV": 0.3, "conduction_offset_eV": -0.41, "work_of_separation_J_per_m2": 0.87, "shortest_distance_across_A": 2.26, "interface_dipole_eV": -0.82, "alignment": "straddling (type I), with the lower conduction edge in RbYS₂ and the higher valence edge in RbYS₂"}, "standard_errors": {}, "definitions": {"valence_offset_eV": "The film's valence edge less the substrate's.", "conduction_offset_eV": "The film's conduction edge less the substrate's.", "work_of_separation_J_per_m2": "The energy to part the interface into two relaxed slabs, with the film still strained.", "shortest_distance_across_A": "The shortest distance between an atom of the substrate and one of the film.", "interface_dipole_eV": "How far joining raises the film's levels against the substrate's, from where a common vacuum level puts them."}, "search": ["the learned potential PET-MAD, with D3's dispersion, relaxed 32 placings, and has a work of separation of 0.85 J/m² for this one", "Sm₂O₂S ends, before relaxing and in one cell of its face, in O, SmS at 0.8 Å, Sm at 1.0 Å, O at 1.8 Å", "RbYS₂(10-11) is made neutral by a partly filled outer plane, and ends, before relaxing and in 2 cells of its face, in Rb, S₂ at 0.8 Å, Y₂ at 1.7 Å, S₂ at 2.7 Å", "the potential has no spin, and was given Y in place of Sm"], "other_endings": [], "bonding": "shortest distance across 2.26 Å (Y–O, the film's atom first); contacts within 1.17 times their covalent radii and 0.7 Å of both atoms' shortest: Y–O 3.4 per nm² at 2.26–2.27 Å, S–Sm 6.8 per nm² at 3.02–3.15 Å, Rb–S 3.4 per nm² at 3.14–3.15 Å, Rb–Sm 3.4 per nm² at 3.26–3.38 Å", "structure": {"cell_A": [[-1.946, 7.518, 0.0], [-7.784, 0.0, 0.0], [0.0, 0.0, 51.2]], "symbols": "O Sm S Sm O O Sm S Sm O O Sm S Sm O O Sm S Sm O O Sm S Sm O O Sm S Sm O O Sm S Sm O O Sm S Sm O O Sm S Sm O O Sm S Sm O O Sm S Sm O O Sm S Sm O Rb S S Y Y S S Rb Rb S S Y Y S S Rb Rb S S Y Y S S Rb Rb S S Y Y S S Rb Rb S S Y Y S S Rb Rb S S Y Y S S Rb", "substrate_atoms": 60, "positions_from_the_learned_potential_A": [[-7.78, 3.27, 6.55], [-1.95, 2.3, 7.09], [-1.94, 7.44, 7.09], [-7.78, 5.28, 7.48], [-1.95, 4.32, 8.16], [-1.94, 1.73, 9.25], [-7.78, 0.71, 9.9], [-7.79, 6.01, 10.13], [-1.94, 3.78, 10.3], [-7.78, 2.79, 10.95], [-7.78, 0.25, 12.1], [-7.78, 6.73, 12.84], [-1.95, 4.53, 12.99], [-7.78, 2.34, 13.15], [-1.95, 1.3, 13.88], [-7.78, 6.26, 15.11], [-1.95, 5.21, 15.85], [-7.78, 3.02, 16.0], [-1.95, 0.83, 16.16], [-1.95, 7.3, 16.9], [-1.95, 4.73, 18.04], [-7.79, 3.72, 18.7], [-1.95, 1.55, 18.96], [-1.95, 6.82, 19.06], [-7.79, 5.79, 19.68], [-7.78, 3.28, 20.93], [-1.96, 2.27, 21.78], [-5.84, 7.49, 21.74], [-7.79, 5.29, 21.81], [-1.92, 4.48, 22.74], [-3.89, 3.27, 6.55], [-5.84, 2.3, 7.09], [-5.84, 7.44, 7.09], [-3.89, 5.28, 7.48], [-5.84, 4.32, 8.16], [-5.84, 1.73, 9.25], [-3.89, 0.71, 9.9], [-3.89, 6.01, 10.13], [-5.84, 3.78, 10.3], [-3.89, 2.79, 10.95], [-3.89, 0.25, 12.1], [-3.89, 6.73, 12.84], [-5.84, 4.53, 12.99], [-3.89, 2.34, 13.15], [-5.84, 1.3, 13.88], [-3.89, 6.26, 15.11], [-5.84, 5.21, 15.85], [-3.89, 3.02, 16.0], [-5.84, 0.83, 16.16], [-5.84, 7.3, 16.9], [-5.83, 4.73, 18.04], [-3.88, 3.74, 18.74], [-5.83, 1.56, 18.95], [-5.83, 6.82, 19.06], [-3.89, 5.8, 19.74], [-3.89, 3.32, 20.97], [-5.82, 2.36, 21.66], [-1.95, 7.49, 21.74], [-3.88, 5.38, 21.92], [-5.86, 4.48, 22.73], [-5.81, 2.98, 44.65], [-7.77, 0.73, 43.6], [-3.92, 0.65, 43.66], [-3.88, 6.89, 42.49], [-7.8, 6.84, 42.45], [-5.83, 5.05, 41.76], [-1.96, 5.1, 41.7], [-7.82, 2.68, 40.99], [-3.86, 2.66, 41.03], [-1.96, 0.25, 39.98], [-5.83, 0.25, 39.97], [-5.84, 6.04, 39.12], [-1.95, 6.06, 39.11], [-7.79, 4.42, 38.15], [-3.89, 4.42, 38.15], [-1.95, 2.03, 37.35], [-5.84, 2.03, 37.35], [-5.84, 7.16, 36.56], [-1.95, 7.16, 36.56], [-7.79, 5.53, 35.59], [-3.89, 5.53, 35.59], [-1.95, 3.9, 34.63], [-5.84, 3.9, 34.63], [-3.89, 1.51, 33.83], [-7.79, 1.51, 33.83], [-7.79, 6.64, 33.04], [-3.89, 6.64, 33.04], [-1.95, 5.01, 32.07], [-5.84, 5.01, 32.07], [-3.89, 3.39, 31.11], [-7.79, 3.39, 31.11], [-5.84, 0.99, 30.31], [-1.95, 0.99, 30.31], [-1.95, 6.12, 29.52], [-5.84, 6.12, 29.52], [-3.9, 4.48, 28.52], [-7.78, 4.44, 28.59], [-5.82, 2.82, 27.57], [-1.97, 2.87, 27.61], [-7.88, 0.46, 26.82], [-3.8, 0.45, 26.82], [-3.9, 5.61, 25.84], [-7.77, 5.47, 26.11], [-5.83, 3.95, 24.95], [-1.95, 3.96, 24.98], [-7.82, 2.34, 24.08], [-3.85, 2.32, 24.1], [-5.85, 0.08, 24.17]], "relaxed_positions_A": [[-7.78, 3.27, 6.55], [-1.95, 2.3, 7.09], [-1.94, 7.44, 7.09], [-7.78, 5.28, 7.48], [-1.95, 4.32, 8.16], [-1.94, 1.73, 9.25], [-7.78, 0.71, 9.9], [-7.79, 6.01, 10.13], [-1.94, 3.78, 10.3], [-7.78, 2.79, 10.95], [-7.78, 0.25, 12.1], [-7.78, 6.73, 12.84], [-1.95, 4.53, 12.99], [-7.78, 2.34, 13.15], [-1.95, 1.3, 13.88], [-7.78, 6.26, 15.11], [-1.95, 5.21, 15.85], [-7.78, 3.02, 16.0], [-1.95, 0.83, 16.16], [-1.95, 7.3, 16.9], [-1.96, 4.73, 18.11], [-7.79, 3.67, 18.82], [-1.95, 1.51, 19.07], [-1.96, 6.83, 19.17], [-7.79, 5.76, 19.85], [-7.8, 3.24, 21.12], [-1.95, 2.18, 22.04], [-5.85, 7.48, 21.94], [-7.8, 5.27, 22.05], [-1.92, 4.44, 23.07], [-3.89, 3.27, 6.55], [-5.84, 2.3, 7.09], [-5.84, 7.44, 7.09], [-3.89, 5.28, 7.48], [-5.84, 4.32, 8.16], [-5.84, 1.73, 9.25], [-3.89, 0.71, 9.9], [-3.89, 6.01, 10.13], [-5.84, 3.78, 10.3], [-3.89, 2.79, 10.95], [-3.89, 0.25, 12.1], [-3.89, 6.73, 12.84], [-5.84, 4.53, 12.99], [-3.89, 2.34, 13.15], [-5.84, 1.3, 13.88], [-3.89, 6.26, 15.11], [-5.84, 5.21, 15.85], [-3.89, 3.02, 16.0], [-5.84, 0.83, 16.16], [-5.84, 7.3, 16.9], [-5.83, 4.73, 18.11], [-3.88, 3.69, 18.87], [-5.83, 1.52, 19.07], [-5.83, 6.82, 19.17], [-3.89, 5.77, 19.92], [-3.88, 3.28, 21.18], [-5.83, 2.27, 21.92], [-1.94, 7.48, 21.94], [-3.88, 5.35, 22.2], [-5.87, 4.44, 23.04], [-5.82, 2.93, 44.94], [-7.77, 0.67, 43.88], [-3.92, 0.59, 43.95], [-3.89, 6.83, 42.77], [-7.8, 6.78, 42.74], [-5.83, 4.99, 42.05], [-1.97, 5.05, 41.98], [-7.82, 2.62, 41.28], [-3.86, 2.6, 41.32], [-1.96, 0.19, 40.26], [-5.83, 0.2, 40.26], [-5.84, 5.99, 39.4], [-1.95, 6.0, 39.4], [-7.79, 4.37, 38.44], [-3.9, 4.37, 38.44], [-1.95, 1.97, 37.64], [-5.84, 1.97, 37.64], [-5.84, 7.1, 36.84], [-1.95, 7.1, 36.84], [-7.79, 5.47, 35.88], [-3.9, 5.47, 35.88], [-1.95, 3.85, 34.92], [-5.84, 3.85, 34.92], [-3.9, 1.46, 34.12], [-7.79, 1.46, 34.12], [-7.79, 6.58, 33.32], [-3.9, 6.58, 33.32], [-1.95, 4.96, 32.36], [-5.84, 4.96, 32.36], [-3.9, 3.33, 31.39], [-7.79, 3.33, 31.39], [-5.84, 0.94, 30.6], [-1.95, 0.94, 30.6], [-1.95, 6.06, 29.8], [-5.84, 6.06, 29.8], [-3.9, 4.43, 28.81], [-7.78, 4.38, 28.87], [-5.82, 2.76, 27.86], [-1.97, 2.8, 27.9], [-7.87, 0.4, 27.11], [-3.81, 0.39, 27.1], [-3.9, 5.56, 26.11], [-7.78, 5.41, 26.39], [-5.83, 3.89, 25.24], [-1.95, 3.89, 25.26], [-7.81, 2.26, 24.37], [-3.87, 2.26, 24.37], [-5.85, -0.01, 24.42]], "largest_force_eV_per_A": 0.011}, "notes_on_the_results": {"warnings": ["In the slab of RbYS₂, the elements' potentials have shifted from the bulk's by amounts that differ by 0.28 eV, and their mean places its edges.", "RbYS₂'s bare levels, and so the dipole, are those of its partly filled plane, and may be far from a real surface's. So may the line-up, where the crystals hardly bond."]}, "run_times": ["structure search with the learned potential PET-MAD and D3 (108 atoms): 206 s on 16 vCPUs (AMD EPYC).", "r²SCAN+rVV10 potentials and edges of a bulk crystal in our DFT code, 2 runs (4 to 5 atoms): 6 to 7 s each on 16 vCPUs (AMD EPYC, Intel Xeon).", "HSE06 band edges of a bulk crystal in our DFT code (5 atoms): 22 s on 16 vCPUs (AMD EPYC).", "HSE06 band edges of a bulk crystal in our DFT code (4 atoms): 7 s on 16 vCPUs (AMD EPYC).", "r²SCAN+rVV10 relaxation of a slab in our DFT code, 3 runs (48 to 108 atoms): 20 to 206 s each on 16 vCPUs (AMD EPYC).", "r²SCAN+rVV10 single point of a slab in our DFT code, 3 runs (48 to 108 atoms): 27 to 344 s each on 16 vCPUs (AMD EPYC)."]}